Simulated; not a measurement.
{"reaction": "SiCl(CH3)3 + Si(OH)(OSiH3)3 → Si(OH)(CH3)3 + SiCl(OSiH3)3", "site": "Si(OH)(OSiH3)3 stands for a lone silanol. The surface is silica.", "what": "Exchange. It breaks Si–Cl and Si–O, and makes Si–O and Si–Cl.", "about": "In area-selective deposition, unwanted growth often starts at a few sites or flaws of the surface that should stay bare. This is one first reaction at such a site, of a precursor, a fragment of one, an inhibitor, a co-reactant or a by-product. The second reactant is a small molecule that stands for one site of a surface, and its other groups only cap the bonds that would go on into the solid. It's free in the gas, so it lacks the solid's stiffness, crowding and neighbouring sites, and a cap that bends round and binds can set a value or a trend. Each molecule is taken as a monomer, though some dimerise, as many of Al's do. The entropies and rates are those of two free molecules, so they don't give a chance of sticking to a surface. The reaction was listed by rule, so the same pair may react faster in another way, and its molecules may never have been made. A complex may be held by a cap, and needn't be the lowest. Formulas show which atoms were joined at the start, and no multiple bonds.", "method": {"program": "PySCF 2.15.1, in Gaussian basis sets with density fitting. Elements beyond Kr have scalar-relativistic core potentials, and lighter ones no relativity.", "search": "The learned potential OrbMol-v2 searched each molecule's shapes, conformers and spins. It sought the path from random guesses with the bonds half made, and by drawing the free molecules together, and followed each saddle down on both sides. Isomers of one complex are taken to interconvert freely.", "structures": "The lowest few forms of each molecule and the lowest path's saddles were relaxed in ωB97X-D3(BJ), in def2-TZVP with def2-SVP on C and H. So were that path's intermediates, and the reactants' complex and the deepest one where the potential binds them by over 34 kJ/mol, in one whole spin. That functional also gave the harmonic vibrations (by finite differences), the dipoles, the Mayer bond orders and the Hirshfeld charges, whose free atoms are spherical, spin-restricted Hartree–Fock ones.", "energies": "Single points on those structures in def2-TZVPD, with no counterpoise correction. ωB97M-V is the main method, and each molecule has the spin that is lowest in it. Open shells are unrestricted, and so is a singlet saddle, pair's complex or molecule with a partly filled d shell, where ωB97X-D3(BJ) finds that lower. Those states were tested for stability only in that functional, from which the others start. The d⁰ molecules of Cr, Ru and Os were tested too, unless a doubt says otherwise, but are taken as open shells only where all four functionals prefer that by 8 kJ/mol or more, since exact exchange favours it. Other singlet molecules are restricted and untested. r²SCAN has no exact exchange, and usually puts barriers too low. Spin–orbit coupling is left out, but for the levels of free O, OH and halogen atoms, which are from separate first-order PBE0 runs in our DFT code.", "CCSD(T)": "On restricted Hartree–Fock orbitals with a frozen core, in def2-TZVPP, plus MP2's change on going to def2-QZVPP. It isn't extrapolated to a complete basis. Transition metals' outer s and p shells, and the d shells of Ga to Br and In to I, are correlated in these valence bases with no counterpoise correction, which overbinds their saddles and complexes (by up to 26 kJ/mol, or 39%, in a few tests in MP2).", "thermal_terms": "Ideal gases at 1 bar, of rigid rotors with unscaled harmonic vibrations, each in one conformer. The entropy of modes under about 100 cm⁻¹ is damped by Grimme's formula. All the methods share these terms.", "rates": "Transition-state theory from the free reactants over each saddle, with Eckart's tunnelling. That is in series with their meeting, as hard spheres 5 Å across, and with the products' parting, by detailed balance with such a meeting (or for a single product, with its falling apart at kT/h). They're forward rates, in the limit of high pressure, with any complex in a steady state. An error of 10 kJ/mol changes one eightfold at 300 °C. The shared entropies' error can be tenfold too, and isn't in the spread."}, "known_errors": ["Against measurements on small molecules, ωB97M-V missed three of our five marks. Its reaction enthalpies are off by 7 kJ/mol on average (8%) in 27 cases with no transition metal, which passed, and by 20 (24%) in 14 with one, which missed. Its 16 rates of abstraction are off threefold on average, which passed. Its 12 other rates are off twentyfold, and their changes between like cases by 106%, which missed. The worst are its only two of transition metals: Ti(NMe2)4 with NH3 is ten million times too slow, for no known reason, and Fe(CO)4 with H2, which changes spin, 20,000 times too fast. Its 20 activation energies are off by 7 kJ/mol (42%), which missed. In that order CCSD(T), which lacks that Ti case, is off by 6%, 16%, elevenfold, eightfold and 21%. Four more cases have no calculated rate. Nearly all the rates are of silanes and germanes, and none is of Mo, W, Ru, Rh or Ir, nor of an exchange between centres, a silylation, an addition to an oxo or a transfer of O.", "In 47 random cases with a rate, most of them small, a separate search from other random starts gave one over ten times higher in 1 (2%), by 300,000 times, and over ten times lower in 2.", "DFT refines only the potential's lowest saddle for a stage, unless that fails. ", "No site's model was checked against a measurement on a surface. So a small difference between two sites may be chance."], "molecules": {"SiCl(CH3)3": {"spin": "singlet", "reacting_bonds": ["Si–Cl 2.08 Å, order 1.09"], "charges_e": ["Si +0.39"], "dipole_D": 2.32, "symmetry_number": 3}, "Si(OH)(OSiH3)3": {"spin": "singlet", "reacting_bonds": ["Si–O 1.63 Å, order 1.34"], "charges_e": ["Si +0.61"], "dipole_D": 0.85, "symmetry_number": 1}, "Si(OH)(CH3)3": {"spin": "singlet", "reacting_bonds": ["Si–O 1.66 Å, order 1.19"], "charges_e": ["Si +0.44"], "dipole_D": 1.38, "symmetry_number": 1}, "SiCl(OSiH3)3": {"spin": "singlet", "reacting_bonds": ["Si–Cl 2.06 Å, order 1.12"], "charges_e": ["Si +0.57"], "dipole_D": 0.12, "symmetry_number": 3}}, "reaction_enthalpy_at_298_K_kJ_mol": {"ωB97M-V": 23.2, "PW6B95-D3(BJ)": 23.4, "PBE0-D3(BJ)": 24.0, "r²SCAN-D4": 23.4, "CCSD(T)": 23.4, "range": "0.8 kJ/mol, 3% of their mean size", "signs": "agree"}, "of_which_zero_point_kJ_mol": -1.6, "reaction_entropy_at_298_K_J_mol_K": 4.5, "ωB97M-V_reaction_free_energy_at_1_bar_kJ_mol": {"100 °C": 21.8, "200 °C": 21.7, "300 °C": 21.6, "400 °C": 21.5}, "paths": [{"whole_spin": "singlet", "tries": 200, "path": "The lowest found. A lower one may exist.", "stages": [{"saddle_between": "the reactants' complex and the products' complex, by descents on the potential, whose saddle is like this one", "imaginary_mode_cm-1": "103i", "enthalpy_over_the_free_reactants_at_298_K_kJ_mol": {"ωB97M-V": 89.7, "PW6B95-D3(BJ)": 87.1, "PBE0-D3(BJ)": 94.2, "r²SCAN-D4": 96.0, "range": "8.9 kJ/mol, 10% of their mean size", "signs": "agree"}, "of_which_zero_point_kJ_mol": 9.1, "entropy_at_298_K_J_mol_K": -224.9, "parting": ["Si–Cl 2.33 Å, order 0.69", "Si–O 1.70 Å, order 0.96"], "forming": ["Si–O 2.01 Å, order 0.50", "Si–Cl 2.96 Å, order 0.14"], "charge_on_the_first_reactants_atoms_e": -0.04, "structure_Å": "C 0.00 0.00 0.00; H 0.36 0.36 0.98; H -1.07 0.23 -0.10; H 0.53 0.56 -0.78; Si 0.33 -1.83 -0.18; C 1.95 -2.12 0.78; H 1.75 -1.94 1.85; H 2.31 -3.16 0.70; H 2.78 -1.44 0.50; C -0.78 -3.00 0.79; H -0.50 -3.01 1.85; H -0.66 -4.02 0.40; H -1.84 -2.73 0.68; Cl -1.13 -2.08 -1.98; O 1.54 -2.01 -1.76; H 2.46 -2.01 -1.47; Si 1.42 -1.65 -3.42; O 0.72 -0.24 -3.70; Si -0.78 0.37 -4.07; H -1.63 -0.67 -4.70; H -0.53 1.46 -5.05; H -1.42 0.93 -2.86; O 0.86 -2.89 -4.27; Si -0.22 -4.13 -4.30; H 0.22 -5.01 -5.41; H -1.59 -3.65 -4.58; H -0.17 -4.90 -3.03; O 3.01 -1.48 -3.75; Si 3.82 -0.60 -4.88; H 3.03 -0.52 -6.14; H 4.07 0.77 -4.37; H 5.12 -1.27 -5.14"}], "lowest_complexes_found": [{"what": "the products' complex", "enthalpy_over_the_free_reactants_at_298_K_kJ_mol": {"ωB97M-V": -4.4, "PW6B95-D3(BJ)": -6.3, "PBE0-D3(BJ)": -3.1, "r²SCAN-D4": -1.5, "range": "4.8 kJ/mol, of values near zero", "signs": "too near zero to tell"}, "entropy_at_298_K_J_mol_K": -189.2, "parting": ["Si–Cl 4.04 Å, order 0.00", "Si–O 3.24 Å, order 0.06"], "forming": ["Si–O 1.67 Å, order 1.11", "Si–Cl 2.05 Å, order 1.12"], "charge_on_the_first_reactants_atoms_e": 0.08}]}], "rates": {"°C": [100, 200, 300, 400], "log10_rate_constant_cm3_per_molecule_and_s": {"ωB97M-V": [-30.7, -27.9, -26.0, -24.6], "PW6B95-D3(BJ)": [-30.3, -27.6, -25.7, -24.4], "PBE0-D3(BJ)": [-31.3, -28.3, -26.4, -24.9], "r²SCAN-D4": [-31.6, -28.5, -26.5, -25.1], "range": [1.3, 0.9, 0.8, 0.7]}, "ωB97M-V_log10_chance_per_collision": [-21.1, -18.3, -16.5, -15.1], "ωB97M-V_limited_at_300_°C_by": "a saddle", "ωB97M-V_tunnelling_factor_at_the_highest_saddle": [1.0, 1.0, 1.0, 1.0]}, "doubts": ["Some of these results are doubtful; see the notes after them."], "notes_on_the_results": {"doubts": ["DFT didn't confirm the potential's lowest saddle for a stage of the singlet path, so the one given is from its next, which was up to 39 kJ/mol higher."]}, "run_times": ["search over shapes, conformers and spins, with the learned potential OrbMol-v2, 4 runs (14 to 18 atoms): 29 to 70 s each on 4 vCPUs (AMD EPYC, Intel Xeon).", "ωB97X-D3(BJ) relaxations and vibrations, and single points in four functionals, in PySCF, 2 runs (14 to 15 atoms): 237 to 279 s each on 8 vCPUs (Intel Xeon).", "ωB97X-D3(BJ) relaxations and vibrations, and single points in four functionals, in PySCF, 2 runs (17 to 18 atoms): 841 to 846 s each on 16 vCPUs (AMD EPYC).", "search for a reaction's path, with the learned potential OrbMol-v2, 2 runs (32 atoms): 1,267 to 2,466 s each on 16 vCPUs (AMD EPYC).", "ωB97X-D3(BJ) saddle search and vibrations, and single points in four functionals, in PySCF (32 atoms): 24,316 s on 32 vCPUs (AMD EPYC).", "ωB97X-D3(BJ) relaxation of a complex, its vibrations, and single points in four functionals, in PySCF (32 atoms): 3,711 s on 32 vCPUs (AMD EPYC).", "CCSD(T) in a triple-zeta basis, and MP2 in that and a quadruple-zeta one, in PySCF, 2 runs (14 to 15 atoms): 504 to 556 s each on 16 vCPUs (AMD EPYC, Intel Xeon).", "CCSD(T) in a triple-zeta basis, and MP2 in that and a quadruple-zeta one, in PySCF, 2 runs (17 to 18 atoms): 2,468 to 2,773 s each on 32 vCPUs (AMD EPYC, Intel Xeon)."]}